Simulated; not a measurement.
{"formula": "Ra2ZnPoO6", "space_group": "Fm-3m", "property": "band gap", "method": {"name": "HSE06, without phonons or spin–orbit coupling, but for the values that name the coupling", "program": "dft", "known_error": "In our tests on 31 oxides and halides of Zn, Cd, Ga, In, Ge, Sn or Sb, HSE06's gap was nearly always narrower than the measured one, by 0.55 eV on average."}, "notes": ["The change that spin–orbit coupling makes to the gap is from HSE06 made self-consistent with it.", "The remaining notes are on the crystal's structure and ground state.", "Nearly all the compounds of Po and Ra from which the hull is built are copies of like elements' compounds, so a missing competing phase is likelier than usual."], "caution": "Some of these results are doubtful; see the notes after them.", "structure": {"cell": {"a": 8.422}, "sites": [["Ra", "8c", 0.25, 0.25, 0.25], ["Zn", "4a", 0, 0, 0], ["Po", "4b", 0.5, 0.5, 0.5], ["O", "24e", 0.2543, 0, 0]], "relaxed_in": "r²SCAN", "starting_structure": "a guess, made by putting other elements into another crystal's structure, with its cell estimated from like compounds, by learned potentials and a fit to DFT's volumes"}, "values": {"band_gap_eV": 0.59, "gap_type": "direct", "valence_top_at": "Γ", "conduction_bottom_at": "Γ", "least_direct_gap_eV": 0.59, "band_gap_with_spin_orbit_eV": 0.6, "least_direct_gap_with_spin_orbit_eV": 0.6}, "ground_state": {"method": "r²SCAN", "program": "dft", "energy_above_hull_meV_per_atom": 0, "band_gap_eV": 0.0, "band_gap_with_spin_orbit_eV": 0.0, "magnetic_order": "none"}, "notes_on_the_results": {"notes": ["The structure was relaxed as a metal's, since r²SCAN leaves it no gap.", "In so narrow a gap the coupling may have inverted the bands, which this calculation doesn't check.", "The remaining notes are on the crystal's structure and ground state.", "The ground state's bands, in r²SCAN, touch or overlap only slightly, and that functional can close a real gap.", "Spin–orbit coupling takes the ground state's density of states at the Fermi level from 0.03 to 0.13 per eV per atom."]}, "run_times": {"this_property": ["HSE06 single point with band energies, 2 runs (10 atoms, 5×5×5 k-mesh): 29 s (bands at 4 k-points) and 54 s (bands at 2 k-points) on 16 vCPUs (Intel Xeon).", "HSE06+SOC single point (10 atoms, 5×5×5 k-mesh): 37 min on 32 vCPUs (AMD EPYC).", "HSE06+SOC single point with band energies (10 atoms, 5×5×5 k-mesh, bands at 2 k-points): 40 min on 32 vCPUs (AMD EPYC).", "Together these used 41 vCPU-hours."]}}